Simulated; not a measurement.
{"formula": "Zr3Ti2In3", "space_group": "P6_3/mcm", "property": "a calculation that gave no result", "of": {"calculation": "magnetocrystalline anisotropy", "settings": {"functional": "r2SCAN", "self-consistent": false}}, "method": {"name": "magnetocrystalline anisotropy, for the crystal as relaxed in r²SCAN", "program": "dft"}, "notes": ["The remaining notes are on the crystal's structure and ground state.", "r²SCAN can give a metal moments that are too large, or that the real one lacks, and can choose the wrong order."], "caution": "The crystal's structure or ground state is in some doubt; see the notes after the results.", "structure": {"cell": {"a": 8.346, "c": 5.66}, "sites": [["Zr", "6g", 0.2344, 0, 0.25], ["Ti", "4d", "1/3", "2/3", 0], ["In", "6g", 0.5961, 0, 0.25]], "relaxed_in": "r²SCAN", "starting_structure": "a guess, made by putting other elements into another crystal's structure, and relaxing or resizing it with learned potentials"}, "ground_state": {"method": "r²SCAN", "program": "dft", "energy_above_hull_meV_per_atom": 16, "magnetic_order": "ferromagnetic", "kind_of_order_is_decided_in_this_method": false}, "notes_on_the_results": {"notes": ["The anisotropy is not settled, since the spins' response to spin–orbit coupling could not be solved.", "The remaining notes are on the crystal's structure and ground state.", "The magnetic order is undecided, since the lowest states are too close to rank with confidence."]}, "run_times": {"this_calculation": ["r²SCAN single point with force-theorem magnetic anisotropy, stopped by an error (16 atoms, 175 k-points, spin-polarised): 2.0 min on 16 vCPUs (Intel Xeon)."]}}